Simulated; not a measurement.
{"material": "Pnnm RuAs₂(101) on P4/nmm PrSF(001)", "family": "junctions of semiconductors and insulators", "design": {"substrate": "PrSF", "film": "RuAs2", "fit": 1}, "method": "One abrupt interface between two stoichiometric slabs in vacuum, at 0 K, with the film strained to the substrate. Indices are on the axes of each space group's standard setting. Each crystal was relaxed beforehand in r²SCAN+rVV10 in VASP. The learned potential PET-MAD ranked its faces and endings, and with D3 chose the arrangement, and but for magnetic metals and some other magnets set the film's thinning and inner displacements and each slab's far face, which DFT holds as they are. r²SCAN+rVV10 in our DFT code (PAW, 480 eV, dipole correction) relaxed up to 6 Å on each side of the interface, and the same atoms of each slab alone, for up to three pairs of endings. The values are those of the pair with the highest work of separation less the cost of its two cuts, which is the potential's less what the bare slabs gain in DFT. Band edges are those of the unstrained bulk crystals in HSE06, plus any spin–orbit shift from r²SCAN in VASP, lined up by the atoms' potentials in each slab's middle, and followed to the interface along any field there.", "check_against_measurements": {"summary": "The valence offsets were compared with published measurements on 103 pairs, whatever face was measured, and the conduction offsets on 40, many of them derived from measured gaps. They were 0.91 and 0.93 eV off (root mean square). Half of the valence offsets were within 0.38 eV, but 19 missed by over 1 eV, and the worst by 3.9 eV. Sorted afterwards, those with a face that is said to be made neutral by a partly filled plane, or with a warning of a field, did no better than predicting no change, and those with a gap of over 6 eV were about 1.2 eV off. The work and the dipole are unchecked. About a fifth of the library was added after this comparison: most of its magnets, ordered alloys and semimetals, every crystal of over 24 atoms, and those with Pr, Nd or a noble gas.", "properties": {"valence offset": {"bar": "missed, with a mean error in a change of 0.92 eV, against a bar of 0.35 and 1.76 for predicting no change", "least_change_taken_as_resolved": "0.95 eV"}, "conduction offset": {"bar": "missed, with a mean error in a change of 0.70 eV, against a bar of 0.35 and 1.42 for predicting no change", "least_change_taken_as_resolved": "0.95 eV"}}}, "warnings": ["The 4f electrons of Pr are held in the core, as for a trivalent atom, by pslibrary's PAW files with an added f projector that was set by agreement with VASP.", "In real PrSF, 4f levels can lie inside this gap, which may then be narrower, and neither code has them.", "Nothing tests how far the two crystals would react in time, or whether this interface could be grown. Other faces, endings or oxygen contents can give very different values."], "caution": "Some of these results are doubtful; see the notes after them.", "substrate": {"formula": "PrSF", "space_group": "P4/nmm", "lattice_lengths_A": [3.972, 3.972, 6.928], "face": "(001)", "cells_in_the_ending": 1, "outer_planes_before_relaxing": "S, Pr at 0.8 Å, F₂ at 2.4 Å", "on_the_relaxed_bare_face": "each element's outermost atom lies at a depth of 0.0 Å for S, 0.9 Å for Pr and 2.5 Å for F", "hse06_gap_eV": 2.08, "r2scan_rvv10_gap_without_spin_orbit_coupling_eV": 1.63, "spin_orbit_coupling_included": true, "bare_ionisation_energy_eV": 6.92, "bare_electron_affinity_eV": 4.84}, "film": {"formula": "RuAs2", "space_group": "Pnnm", "lattice_lengths_A": [5.427, 6.193, 2.992], "face": "(101)", "cells_in_the_ending": 1, "outer_planes_before_relaxing": "As₂, Ru₂ at 0.4 Å, As₂ at 0.9 Å, As₂ at 2.6 Å", "on_the_relaxed_bare_face": "each element's outermost atom lies at a depth of 0.0 Å for As and 0.4 Å for Ru", "note": "The lattice lengths are the unstrained crystal's, and the bare levels the strained film's.", "hse06_gap_eV": 1.0, "r2scan_rvv10_gap_without_spin_orbit_coupling_eV": 0.62, "spin_orbit_coupling_included": true, "bare_ionisation_energy_eV": 5.34, "bare_electron_affinity_eV": 4.34}, "fit": "2 cells of RuAs₂(101) on 5 of PrSF(001), with [11-1] along [120], in 78.9 Å² and 198 atoms; the film is strained by +1.4% and +1.3% in the plane and −0.5% along its normal", "values": {"valence_offset_eV": 1.63, "conduction_offset_eV": 0.55, "work_of_separation_J_per_m2": 0.96, "shortest_distance_across_A": 2.39, "interface_dipole_eV": 0.05, "alignment": "staggered (type II), with the lower conduction edge in PrSF and the higher valence edge in RuAs₂"}, "standard_errors": {"valence_offset_eV": 0.2, "conduction_offset_eV": 0.2, "interface_dipole_eV": 0.2}, "definitions": {"valence_offset_eV": "The film's valence edge less the substrate's.", "conduction_offset_eV": "The film's conduction edge less the substrate's.", "work_of_separation_J_per_m2": "The energy to part the interface into two relaxed slabs, with the film still strained.", "shortest_distance_across_A": "The shortest distance between an atom of the substrate and one of the film.", "interface_dipole_eV": "How far joining raises the film's levels against the substrate's, from where a common vacuum level puts them.", "standard_errors": "Rough allowances for tied endings, a field in a slab, charge in r²SCAN's bands or a semimetal's gap on the k-mesh. They aren't statistical, and leave out the method's own error."}, "search": ["the learned potential PET-MAD, with D3's dispersion, relaxed 32 placings, and has a work of separation of 0.97 J/m² for this one", "PrSF ends, before relaxing and in one cell of its face, in S, Pr at 0.8 Å, F₂ at 2.4 Å", "RuAs₂ ends, before relaxing and in one cell of its face, in As₂, Ru₂ at 0.4 Å, As₂ at 0.9 Å, As₂ at 2.6 Å", "the potential has no spin, and was given La in place of Pr"], "other_endings": [], "bonding": "shortest distance across 2.39 Å (As–S, the film's atom first); contacts within 1.17 times their covalent radii and 0.7 Å of both atoms' shortest: As–S 2.5 per nm² at 2.39–2.45 Å, Ru–S 5.1 per nm² at 2.50–2.69 Å, As–Pr 2.5 per nm² at 2.92–2.96 Å", "structure": {"cell_A": [[3.972, 7.944, 0.0], [-7.944, 3.972, 0.0], [0.0, 0.0, 56.0]], "symbols": "S Pr F F Pr S S Pr F F Pr S S Pr F F Pr S S Pr F F Pr S S Pr F F Pr S S Pr F F Pr S S Pr F F Pr S S Pr F F Pr S S Pr F F Pr S S Pr F F Pr S S Pr F F Pr S S Pr F F Pr S S Pr F F Pr S S Pr F F Pr S S Pr F F Pr S As As Ru Ru As As As As Ru Ru As As As As Ru Ru As As As As Ru Ru As As As As Ru Ru As As As As Ru Ru As As As As Ru Ru As As As As Ru Ru As As As As Ru Ru As As As As Ru Ru As As As As Ru Ru As As As As Ru Ru As As As As Ru Ru As As As As Ru Ru As As As As Ru Ru As As As As Ru Ru As As As As Ru Ru As As As As Ru Ru As As", "substrate_atoms": 90, "positions_from_the_learned_potential_A": [[-1.98, 3.97, 6.66], [-3.97, 5.95, 7.59], [-3.97, 3.97, 9.23], [-1.98, 5.95, 9.23], [-1.99, 3.97, 10.86], [-3.97, 5.96, 11.73], [-1.99, 3.97, 13.8], [-3.97, 5.96, 14.65], [-3.97, 3.97, 16.23], [-1.99, 5.96, 16.23], [-1.99, 3.97, 17.81], [-3.97, 5.96, 18.66], [-1.99, 3.97, 20.73], [-3.96, 5.94, 21.54], [-3.96, 3.93, 23.27], [-1.98, 5.93, 23.21], [-2.01, 3.95, 24.88], [-3.87, 5.97, 25.8], [-1.98, 7.94, 6.66], [-3.97, 9.92, 7.59], [-3.97, 7.94, 9.23], [-1.98, 9.93, 9.23], [-1.99, 7.94, 10.86], [-3.97, 9.93, 11.73], [-1.99, 7.94, 13.8], [-3.97, 9.93, 14.65], [-3.97, 7.94, 16.23], [-1.99, 9.93, 16.23], [-1.99, 7.94, 17.81], [-3.97, 9.93, 18.66], [-1.99, 7.94, 20.73], [-3.98, 9.94, 21.57], [-3.98, 7.9, 23.18], [-1.99, 9.94, 23.19], [-2.0, 7.94, 24.74], [-4.0, 9.9, 25.5], [-5.95, 3.97, 6.66], [0.01, 1.98, 7.59], [-3.97, 11.91, 9.23], [-5.95, 5.95, 9.23], [-5.96, 3.97, 10.86], [0.0, 1.99, 11.73], [-5.96, 3.97, 13.8], [0.0, 1.99, 14.65], [0.0, 0.0, 16.23], [-5.96, 5.96, 16.23], [-5.96, 3.97, 17.81], [0.0, 1.99, 18.66], [-5.96, 3.97, 20.73], [-0.01, 1.99, 21.57], [-0.03, 0.08, 23.32], [-5.93, 5.96, 23.24], [-5.92, 3.99, 24.81], [0.15, 2.18, 25.88], [-5.95, 7.94, 6.66], [0.01, 5.95, 7.59], [0.01, 3.97, 9.23], [1.99, 5.95, 9.23], [-5.96, 7.94, 10.86], [0.0, 5.96, 11.73], [1.99, 3.97, 13.8], [0.0, 5.96, 14.65], [0.0, 3.97, 16.23], [1.99, 5.96, 16.23], [1.99, 3.97, 17.81], [0.0, 5.96, 18.66], [1.99, 3.97, 20.73], [0.01, 5.96, 21.58], [-0.0, 3.95, 23.22], [1.99, 5.99, 23.22], [-5.96, 7.93, 24.78], [-0.01, 5.99, 25.53], [1.99, 7.94, 6.66], [0.01, 9.92, 7.59], [0.01, 7.94, 9.23], [-1.98, 1.98, 9.23], [1.99, 7.94, 10.86], [-3.97, 1.99, 11.73], [1.99, 7.94, 13.8], [-3.97, 1.99, 14.65], [0.0, 7.94, 16.23], [-1.99, 1.99, 16.23], [1.99, 7.94, 17.81], [-3.97, 1.99, 18.66], [1.99, 7.94, 20.73], [0.01, 9.92, 21.57], [0.02, 7.97, 23.23], [-2.0, 1.98, 23.35], [1.98, 8.0, 25.0], [-0.22, 9.77, 25.87], [-0.32, 0.71, 49.34], [0.23, 8.99, 49.34], [-0.18, 3.07, 48.9], [1.75, 7.18, 48.9], [-6.07, 3.59, 48.78], [-4.63, 9.18, 48.78], [2.26, 8.16, 46.8], [-1.18, 8.55, 46.81], [-1.67, 2.66, 46.4], [0.33, 6.61, 46.4], [-3.56, 11.05, 46.0], [1.86, 4.73, 46.0], [0.86, 7.69, 44.25], [-0.59, 2.13, 44.25], [-3.05, 2.19, 43.81], [-7.03, 4.17, 43.81], [2.96, 6.62, 43.37], [0.44, 4.24, 43.37], [-0.53, 7.23, 41.64], [-1.98, 1.67, 41.64], [-0.47, 9.67, 41.2], [3.5, 7.68, 41.2], [1.57, 6.15, 40.76], [-2.93, 9.74, 40.76], [0.07, 0.8, 39.03], [0.61, 9.15, 39.03], [0.13, 3.25, 38.59], [2.11, 7.22, 38.59], [0.18, 5.69, 38.16], [-4.32, 9.28, 38.16], [2.66, 8.29, 36.42], [-0.78, 8.69, 36.42], [-1.26, 2.79, 35.99], [0.72, 6.76, 35.99], [-3.19, 11.19, 35.55], [2.24, 4.84, 35.55], [1.27, 7.82, 33.82], [-0.18, 2.27, 33.82], [-2.65, 2.32, 33.38], [-6.62, 4.31, 33.38], [3.36, 6.75, 32.94], [0.85, 4.38, 32.94], [-0.14, 7.37, 31.22], [-1.57, 1.78, 31.23], [-0.07, 9.8, 30.79], [-4.03, 11.79, 30.83], [1.97, 6.3, 30.4], [-2.5, 9.86, 30.34], [0.4, 0.9, 28.62], [1.0, 9.23, 28.62], [-1.41, 9.41, 28.2], [2.49, 7.32, 28.33], [0.61, 5.81, 27.8], [-3.88, 9.49, 27.83], [-2.31, 6.67, 49.34], [-5.73, 7.0, 49.34], [-2.17, 9.02, 48.9], [-4.21, 5.2, 48.9], [-0.12, 5.58, 48.78], [-2.64, 3.23, 48.78], [-3.7, 6.17, 46.8], [0.81, 2.59, 46.81], [-3.65, 8.62, 46.4], [-5.63, 4.62, 46.4], [-1.57, 5.09, 46.0], [-4.1, 2.74, 46.0], [-5.1, 5.7, 44.25], [-2.58, 8.09, 44.25], [-5.04, 8.15, 43.81], [-1.07, 6.16, 43.81], [-3.0, 4.63, 43.37], [-1.54, 10.2, 43.37], [-6.48, 5.24, 41.64], [-3.96, 7.63, 41.64], [1.52, 3.71, 41.2], [-2.46, 5.7, 41.2], [-4.39, 4.17, 40.76], [-0.95, 3.78, 40.76], [-1.91, 6.76, 39.03], [-5.35, 7.16, 39.03], [-1.86, 9.21, 38.59], [-3.84, 5.23, 38.59], [-5.78, 3.7, 38.16], [-2.33, 3.32, 38.16], [-3.3, 6.3, 36.42], [1.2, 2.73, 36.42], [-3.25, 8.74, 35.99], [-5.23, 4.77, 35.99], [-1.21, 5.23, 35.55], [-3.72, 2.86, 35.55], [-4.69, 5.84, 33.82], [-2.17, 8.22, 33.82], [-4.64, 8.28, 33.38], [-0.66, 6.29, 33.38], [-2.6, 4.76, 32.94], [-1.14, 10.34, 32.94], [-6.09, 5.39, 31.21], [-3.57, 7.75, 31.2], [1.91, 3.85, 30.74], [-2.05, 5.86, 30.74], [-4.0, 4.32, 30.33], [-0.55, 3.9, 30.3], [-1.56, 6.92, 28.51], [-5.03, 7.27, 28.5], [0.49, 3.34, 28.13], [-3.46, 5.37, 28.19], [-5.47, 3.89, 27.81], [-1.99, 3.46, 27.93]], "relaxed_positions_A": [[-1.98, 3.97, 6.66], [-3.97, 5.95, 7.59], [-3.97, 3.97, 9.23], [-1.98, 5.95, 9.23], [-1.99, 3.97, 10.86], [-3.97, 5.96, 11.73], [-1.99, 3.97, 13.8], [-3.97, 5.96, 14.65], [-3.97, 3.97, 16.23], [-1.99, 5.96, 16.23], [-1.99, 3.97, 17.81], [-3.97, 5.96, 18.66], [-1.99, 3.97, 20.73], [-3.95, 5.96, 21.58], [-3.95, 3.91, 23.19], [-1.97, 5.99, 23.12], [-2.0, 3.93, 24.82], [-3.83, 5.94, 25.66], [-1.98, 7.94, 6.66], [-3.97, 9.92, 7.59], [-3.97, 7.94, 9.23], [-1.98, 9.93, 9.23], [-1.99, 7.94, 10.86], [-3.97, 9.93, 11.73], [-1.99, 7.94, 13.8], [-3.97, 9.93, 14.65], [-3.97, 7.94, 16.23], [-1.99, 9.93, 16.23], [-1.99, 7.94, 17.81], [-3.97, 9.93, 18.66], [-1.99, 7.94, 20.73], [-3.99, 9.95, 21.57], [-3.99, 7.99, 23.21], [-2.07, 9.92, 23.17], [-2.04, 7.94, 24.74], [-4.18, 10.14, 25.69], [-5.95, 3.97, 6.66], [0.01, 1.98, 7.59], [-3.97, 11.91, 9.23], [-5.95, 5.95, 9.23], [-5.96, 3.97, 10.86], [0.0, 1.99, 11.73], [-5.96, 3.97, 13.8], [0.0, 1.99, 14.65], [0.0, 0.0, 16.23], [-5.96, 5.96, 16.23], [-5.96, 3.97, 17.81], [0.0, 1.99, 18.66], [-5.96, 3.97, 20.73], [0.01, 2.0, 21.58], [-0.04, 0.08, 23.2], [-5.9, 5.99, 23.14], [-5.91, 3.98, 24.7], [0.24, 2.09, 25.71], [-5.95, 7.94, 6.66], [0.01, 5.95, 7.59], [0.01, 3.97, 9.23], [1.99, 5.95, 9.23], [-5.96, 7.94, 10.86], [0.0, 5.96, 11.73], [1.99, 3.97, 13.8], [0.0, 5.96, 14.65], [0.0, 3.97, 16.23], [1.99, 5.96, 16.23], [1.99, 3.97, 17.81], [0.0, 5.96, 18.66], [1.99, 3.97, 20.73], [0.0, 5.96, 21.59], [0.01, 3.95, 23.14], [2.0, 6.0, 23.14], [-5.96, 7.94, 24.74], [0.01, 5.98, 25.43], [1.99, 7.94, 6.66], [0.01, 9.92, 7.59], [0.01, 7.94, 9.23], [-1.98, 1.98, 9.23], [1.99, 7.94, 10.86], [-3.97, 1.99, 11.73], [1.99, 7.94, 13.8], [-3.97, 1.99, 14.65], [0.0, 7.94, 16.23], [-1.99, 1.99, 16.23], [1.99, 7.94, 17.81], [-3.97, 1.99, 18.66], [1.99, 7.94, 20.73], [-0.01, 9.92, 21.56], [-0.01, 7.98, 23.14], [-2.01, 2.01, 23.25], [1.92, 8.04, 24.78], [-0.22, 9.73, 25.72], [-0.18, 0.45, 49.15], [0.37, 8.72, 49.15], [-0.04, 2.8, 48.71], [1.89, 6.92, 48.71], [-5.93, 3.33, 48.59], [-4.48, 8.92, 48.59], [2.4, 7.9, 46.62], [-1.03, 8.29, 46.62], [-1.52, 2.4, 46.21], [0.47, 6.35, 46.21], [-3.42, 10.79, 45.81], [2.0, 4.47, 45.81], [1.0, 7.43, 44.06], [-0.45, 1.87, 44.06], [-2.91, 1.93, 43.62], [-6.88, 3.91, 43.62], [3.1, 6.35, 43.18], [0.58, 3.98, 43.18], [-0.38, 6.96, 41.45], [-1.84, 1.41, 41.45], [-0.33, 9.41, 41.01], [3.64, 7.42, 41.01], [1.71, 5.89, 40.57], [-2.79, 9.48, 40.57], [0.21, 0.54, 38.84], [0.75, 8.89, 38.84], [0.27, 2.99, 38.41], [2.26, 6.96, 38.41], [0.32, 5.43, 37.97], [-4.18, 9.02, 37.97], [2.8, 8.02, 36.24], [-0.64, 8.43, 36.23], [-1.12, 2.53, 35.8], [0.87, 6.5, 35.8], [-3.05, 10.92, 35.36], [2.38, 4.58, 35.36], [1.41, 7.56, 33.63], [-0.04, 2.01, 33.63], [-2.51, 2.06, 33.19], [-6.48, 4.05, 33.19], [3.5, 6.49, 32.75], [0.99, 4.12, 32.75], [-0.02, 7.11, 31.02], [-1.44, 1.53, 31.02], [0.07, 9.53, 30.58], [-3.91, 11.54, 30.62], [2.1, 6.06, 30.19], [-2.35, 9.61, 30.19], [0.57, 0.66, 28.47], [1.19, 8.96, 28.39], [-1.24, 9.14, 27.98], [2.74, 6.98, 28.04], [0.74, 5.51, 27.66], [-3.65, 9.08, 27.83], [-2.17, 6.4, 49.15], [-5.59, 6.74, 49.15], [-2.03, 8.76, 48.71], [-4.06, 4.94, 48.71], [0.03, 5.32, 48.59], [-2.5, 2.97, 48.59], [-3.55, 5.91, 46.62], [0.95, 2.33, 46.62], [-3.51, 8.36, 46.21], [-5.49, 4.36, 46.21], [-1.43, 4.83, 45.81], [-3.96, 2.48, 45.81], [-4.95, 5.44, 44.06], [-2.43, 7.83, 44.06], [-4.9, 7.89, 43.62], [-0.93, 5.9, 43.62], [-2.86, 4.37, 43.18], [-1.4, 9.94, 43.18], [-6.34, 4.98, 41.45], [-3.82, 7.37, 41.45], [1.66, 3.45, 41.01], [-2.31, 5.44, 41.01], [-4.25, 3.91, 40.57], [-0.8, 3.52, 40.57], [-1.77, 6.5, 38.84], [-5.21, 6.9, 38.84], [-1.72, 8.95, 38.41], [-3.7, 4.97, 38.41], [-5.64, 3.44, 37.97], [-2.19, 3.06, 37.97], [-3.16, 6.04, 36.24], [1.35, 2.47, 36.23], [-3.11, 8.48, 35.8], [-5.09, 4.51, 35.8], [-1.07, 4.97, 35.36], [-3.58, 2.59, 35.36], [-4.55, 5.58, 33.63], [-2.03, 7.96, 33.63], [-4.49, 8.02, 33.19], [-0.52, 6.03, 33.19], [-2.45, 4.5, 32.75], [-1.0, 10.08, 32.75], [-5.95, 5.12, 31.03], [-3.44, 7.49, 31.02], [2.06, 3.59, 30.57], [-1.92, 5.59, 30.58], [-3.85, 4.05, 30.13], [-0.42, 3.64, 30.1], [-1.42, 6.64, 28.36], [-4.92, 6.94, 28.39], [0.64, 3.08, 27.97], [-3.33, 5.13, 28.05], [-5.35, 3.66, 27.58], [-1.88, 3.18, 27.63]], "largest_force_eV_per_A": 0.065}, "notes_on_the_results": {"warnings": ["The slab of RuAs₂ carries a field, by which its levels are put 0.14 eV lower at the interface than in its middle. The values are less sure for that.", "Alone, the slab of RuAs₂ has states deep in its gap, as a face that isn't fully reconstructed does. Its bare levels, the dipole and the work may therefore be far from a real surface's, and so may the line-up where the crystals hardly bond.", "In r²SCAN's narrower gaps the two crystals' bands overlap, so charge that passes between them may make the offsets too small."]}, "run_times": ["structure search with the learned potential PET-MAD and D3 (198 atoms): 296 s on 16 vCPUs (AMD EPYC).", "r²SCAN+rVV10 potentials and edges of a bulk crystal in our DFT code, 2 runs (6 atoms): 6 to 9 s each on 16 vCPUs (AMD EPYC, Intel Xeon).", "HSE06 band edges of a bulk crystal in our DFT code (6 atoms): 21 s on 16 vCPUs (Intel Xeon).", "HSE06 band edges of a bulk crystal in our DFT code (6 atoms): 8 s on 16 vCPUs (AMD EPYC).", "r²SCAN+rVV10 relaxation of a slab in our DFT code, 3 runs (90 to 198 atoms): 77 to 1,877 s each on 16 vCPUs (AMD EPYC).", "r²SCAN+rVV10 single point of a slab in our DFT code (198 atoms): 522 s on 60 vCPUs (AMD EPYC).", "r²SCAN+rVV10 single point of a slab in our DFT code, 2 runs (90 to 108 atoms): 44 to 338 s each on 16 vCPUs (AMD EPYC, Intel Xeon)."]}